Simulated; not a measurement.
{"material": "P4/nmm BiOF(001) on P2₁/m Zn₃Mo₂O₉(001)", "family": "junctions of semiconductors and insulators", "design": {"substrate": "Zn3Mo2O9", "film": "BiOF", "fit": 1}, "method": "One abrupt interface between two stoichiometric slabs in vacuum, at 0 K, with the film strained to the substrate. Indices are on the axes of each space group's standard setting. Each crystal was relaxed beforehand in r²SCAN+rVV10 in VASP. The learned potential PET-MAD ranked its faces and endings, and with D3 chose the arrangement, and but for magnetic metals and some other magnets set the film's thinning and inner displacements and each slab's far face, which DFT holds as they are. r²SCAN+rVV10 in our DFT code (PAW, 480 eV, dipole correction) relaxed up to 6 Å on each side of the interface, and the same atoms of each slab alone, for up to three pairs of endings. The values are those of the pair with the highest work of separation less the cost of its two cuts, which is the potential's less what the bare slabs gain in DFT. Band edges are those of the unstrained bulk crystals in HSE06, plus any spin–orbit shift, lined up by the atoms' potentials in each slab's middle, and followed to the interface along any field there. The spin–orbit shifts of BiOF are HSE06's own, on that build. They're how far the whole zone's edges move, against the mean potential, when the coupling is turned on. The spin–orbit shifts of Zn₃Mo₂O₉ are from r²SCAN in VASP.", "check_against_measurements": {"summary": "The valence offsets were compared with published measurements on 103 pairs, whatever face was measured, and the conduction offsets on 40, many of them derived from measured gaps. They were 0.91 and 0.93 eV off (root mean square). Half of the valence offsets were within 0.38 eV, but 19 missed by over 1 eV, and the worst by 3.9 eV. Sorted afterwards, those with a face that is said to be made neutral by a partly filled plane, or with a warning of a field, did no better than predicting no change, and those with a gap of over 6 eV were about 1.2 eV off. The work and the dipole are unchecked. About a fifth of the library was added after this comparison: most of its magnets, ordered alloys and semimetals, every crystal of over 24 atoms, and those with Pr, Nd or a noble gas.", "properties": {"valence offset": {"bar": "missed, with a mean error in a change of 0.92 eV, against a bar of 0.35 and 1.76 for predicting no change", "least_change_taken_as_resolved": "0.95 eV"}, "conduction offset": {"bar": "missed, with a mean error in a change of 0.70 eV, against a bar of 0.35 and 1.42 for predicting no change", "least_change_taken_as_resolved": "0.95 eV"}}}, "warnings": ["Only those faces of Zn₃Mo₂O₉ that have small cells were tried, so it may have one of lower energy.", "Nothing tests how far the two crystals would react in time, or whether this interface could be grown. Other faces, endings or oxygen contents can give very different values."], "caution": "Some of these results are doubtful; see the notes after them.", "substrate": {"formula": "Zn3Mo2O9", "space_group": "P2_1/m", "lattice_lengths_A": [7.721, 7.091, 8.348], "face": "(001)", "cells_in_the_ending": 1, "outer_planes_before_relaxing": "O, Zn₂O₄ at 0.4 Å, Mo₂O at 0.9 Å, O₂ at 2.4 Å", "on_the_relaxed_bare_face": "each element's outermost atom lies at a depth of 0.0 Å for O, 0.5 Å for Zn and 0.8 Å for Mo", "hse06_gap_eV": 4.4, "r2scan_rvv10_gap_without_spin_orbit_coupling_eV": 3.17, "spin_orbit_coupling_included": true, "bare_ionisation_energy_eV": 7.6, "bare_electron_affinity_eV": 3.19}, "film": {"formula": "BiOF", "space_group": "P4/nmm", "lattice_lengths_A": [3.729, 3.729, 6.179], "face": "(001)", "cells_in_the_ending": 1, "outer_planes_before_relaxing": "F, Bi at 0.8 Å, O₂ at 2.1 Å", "on_the_relaxed_bare_face": "each element's outermost atom lies at a depth of 0.0 Å for F, 0.8 Å for Bi and 2.1 Å for O", "note": "The lattice lengths are the unstrained crystal's, and the bare levels the strained film's.", "hse06_gap_eV": 4.09, "r2scan_rvv10_gap_without_spin_orbit_coupling_eV": 3.78, "spin_orbit_coupling_included": true, "bare_ionisation_energy_eV": 7.52, "bare_electron_affinity_eV": 3.43}, "fit": "4 cells of BiOF(001) on 1 of Zn₃Mo₂O₉(001), with [010] along [010], in 54.8 Å² and 156 atoms; the film is strained by +3.5% and −4.9% in the plane and +1.2% along its normal", "values": {"valence_offset_eV": -0.65, "conduction_offset_eV": -0.97, "work_of_separation_J_per_m2": 0.88, "shortest_distance_across_A": 2.01, "interface_dipole_eV": -0.73, "alignment": "staggered (type II), with the lower conduction edge in BiOF and the higher valence edge in Zn₃Mo₂O₉"}, "standard_errors": {}, "definitions": {"valence_offset_eV": "The film's valence edge less the substrate's.", "conduction_offset_eV": "The film's conduction edge less the substrate's.", "work_of_separation_J_per_m2": "The energy to part the interface into two relaxed slabs, with the film still strained.", "shortest_distance_across_A": "The shortest distance between an atom of the substrate and one of the film.", "interface_dipole_eV": "How far joining raises the film's levels against the substrate's, from where a common vacuum level puts them."}, "search": ["the learned potential PET-MAD, with D3's dispersion, relaxed 30 placings of 3 pairs of endings, and has a work of separation of 0.87 J/m² for this one", "Zn₃Mo₂O₉ ends, before relaxing and in one cell of its face, in O, Zn₂O₄ at 0.4 Å, Mo₂O at 0.9 Å, O₂ at 2.4 Å", "BiOF ends, before relaxing and in one cell of its face, in F, Bi at 0.8 Å, O₂ at 2.1 Å"], "other_endings": ["in the same DFT with Zn₃Mo₂O₉ ending in Zn₂O₂, O at 1.2 Å, Zn₂O₄ at 1.6 Å, Mo₂O at 2.1 Å, which ranks 0.33 J/m² behind: valence offset −0.18 eV, conduction offset −0.50 eV, dipole +0.03 eV and work of separation 0.55 J/m², with a bare ionisation energy of 7.30 eV for Zn₃Mo₂O₉ and F–Zn nearest across (its joined cell's furthest atom, of F, moved 0.28 Å)", "in the same DFT with Zn₃Mo₂O₉ ending in O₂, Mo₂O at 1.9 Å, Zn₂O₄ at 2.4 Å, O at 2.8 Å (the cut goes through a plane of O₃, and leaves it partly filled, with O₂), which ranks 0.45 J/m² behind: valence offset +0.25 eV, conduction offset −0.07 eV, dipole −1.16 eV and work of separation 0.40 J/m², with a bare ionisation energy of 8.92 eV for Zn₃Mo₂O₉ and F–Zn nearest across (its joined cell's furthest atom, of F, moved 0.95 Å)"], "bonding": "shortest distance across 2.01 Å (F–Zn, the film's atom first); contacts within 1.17 times their covalent radii and 0.7 Å of both atoms' shortest: F–Zn 3.7 per nm² at 2.01–2.06 Å", "structure": {"cell_A": [[7.091, 0.0, 0.0], [0.0, 7.721, 0.0], [0.0, 0.0, 53.76]], "symbols": "O Zn Zn O O O O Zn O O Zn O Mo Mo O O O O Mo Mo O Zn O O Zn O O O O Zn Zn O O O O Zn O O Zn O Mo Mo O O O O Mo Mo O Zn O O Zn O O O O Zn Zn O O O O Zn O O Zn O Mo Mo O O O O Mo Mo O Zn O O Zn O O O F Bi O O Bi F F Bi O O Bi F F Bi O O Bi F F Bi O O Bi F F Bi O O Bi F F Bi O O Bi F F Bi O O Bi F F Bi O O Bi F F Bi O O Bi F F Bi O O Bi F F Bi O O Bi F F Bi O O Bi F", "substrate_atoms": 84, "positions_from_the_learned_potential_A": [[5.32, 3.38, 7.2], [3.54, 3.96, 7.36], [7.09, 3.96, 7.36], [1.77, 4.56, 7.28], [5.31, 0.16, 8.33], [0.33, 2.29, 8.63], [3.21, 2.29, 8.63], [5.32, 2.07, 8.63], [6.76, 5.46, 8.84], [3.87, 5.46, 8.84], [1.77, 5.65, 8.88], [1.77, 7.57, 9.03], [5.32, 6.41, 9.27], [1.77, 1.56, 9.37], [5.32, 2.2, 10.6], [1.77, 5.05, 10.76], [5.32, 6.8, 10.98], [1.77, 1.8, 11.11], [5.32, 2.43, 12.33], [1.77, 5.43, 12.47], [5.32, 4.16, 12.63], [5.32, 6.09, 12.8], [0.34, 6.39, 12.91], [3.21, 6.39, 12.91], [1.77, 1.99, 13.03], [6.75, 1.67, 13.07], [3.89, 1.67, 13.07], [1.77, 3.92, 13.38], [5.32, 7.02, 14.51], [3.55, 0.07, 14.56], [0.0, 0.07, 14.56], [1.77, 0.83, 14.6], [5.32, 3.94, 15.73], [0.34, 6.18, 16.04], [3.2, 6.18, 16.04], [5.32, 5.86, 16.08], [6.75, 1.47, 16.2], [3.89, 1.47, 16.2], [1.77, 1.77, 16.31], [1.77, 3.69, 16.49], [5.32, 2.43, 16.64], [1.77, 5.43, 16.78], [5.32, 6.0, 18.01], [1.77, 1.16, 18.17], [5.32, 2.8, 18.36], [1.77, 5.68, 18.52], [5.32, 6.25, 19.75], [1.77, 1.53, 19.89], [5.32, 0.27, 20.04], [5.32, 2.19, 20.22], [0.34, 2.49, 20.33], [3.21, 2.49, 20.33], [1.77, 5.82, 20.45], [6.75, 5.5, 20.49], [3.89, 5.5, 20.49], [1.77, 0.02, 20.8], [5.32, 3.13, 21.93], [3.55, 3.89, 21.97], [0.0, 3.89, 21.97], [1.77, 4.66, 22.02], [5.32, 0.04, 23.15], [0.33, 2.23, 23.35], [3.21, 2.22, 23.35], [5.32, 1.97, 23.51], [6.75, 5.29, 23.62], [3.88, 5.29, 23.63], [1.77, 5.54, 23.77], [1.77, 7.47, 23.86], [5.32, 6.25, 24.05], [1.77, 1.49, 24.07], [5.31, 2.2, 25.45], [1.77, 4.98, 25.65], [5.32, 6.62, 25.77], [1.78, 1.81, 25.79], [5.32, 2.19, 27.21], [1.78, 5.34, 27.36], [5.32, 3.9, 27.71], [5.32, 5.85, 27.55], [0.27, 6.21, 27.7], [3.29, 6.21, 27.69], [1.77, 1.84, 27.69], [6.83, 1.42, 27.74], [3.81, 1.42, 27.75], [1.77, 3.76, 28.21], [0.0, 3.64, 46.56], [1.77, 6.03, 45.71], [0.0, 5.89, 44.34], [1.77, 3.96, 44.44], [0.0, 4.05, 43.08], [1.78, 5.67, 42.19], [0.01, 3.86, 40.29], [1.78, 5.8, 39.43], [0.01, 5.8, 38.08], [1.78, 3.87, 38.17], [0.01, 3.87, 36.81], [1.78, 5.79, 35.95], [0.06, 3.97, 34.04], [1.77, 5.61, 33.16], [7.07, 5.7, 31.8], [1.78, 3.77, 31.87], [7.06, 3.71, 30.56], [1.78, 5.94, 29.84], [3.55, 3.64, 46.56], [5.32, 6.03, 45.71], [3.55, 5.89, 44.34], [5.32, 3.96, 44.44], [3.55, 4.05, 43.08], [5.33, 5.67, 42.19], [3.56, 3.86, 40.29], [5.33, 5.8, 39.43], [3.55, 5.8, 38.08], [5.33, 3.87, 38.17], [3.55, 3.87, 36.81], [5.33, 5.79, 35.95], [3.51, 3.96, 34.04], [5.32, 5.67, 33.17], [3.57, 5.7, 31.8], [5.32, 3.8, 31.91], [3.58, 3.72, 30.56], [5.32, 5.97, 29.6], [0.0, 7.5, 46.56], [1.77, 2.17, 45.71], [0.0, 2.03, 44.34], [1.77, 0.1, 44.44], [0.0, 0.19, 43.08], [1.78, 1.81, 42.19], [0.01, 0.0, 40.29], [1.78, 1.94, 39.43], [0.01, 1.94, 38.08], [1.78, 0.01, 38.17], [0.01, 0.01, 36.81], [1.78, 1.93, 35.95], [7.06, 0.12, 34.05], [1.77, 1.78, 33.17], [0.02, 1.86, 31.81], [1.78, 7.63, 31.93], [0.02, 7.58, 30.53], [1.78, 1.48, 29.66], [3.55, 7.5, 46.56], [5.32, 2.17, 45.71], [3.55, 2.03, 44.34], [5.32, 0.1, 44.44], [3.55, 0.19, 43.08], [5.33, 1.81, 42.19], [3.56, 0.0, 40.29], [5.33, 1.94, 39.43], [3.55, 1.94, 38.08], [5.33, 0.01, 38.17], [3.55, 0.01, 36.81], [5.33, 1.93, 35.95], [3.59, 0.12, 34.05], [5.32, 1.74, 33.17], [3.53, 1.86, 31.8], [5.32, 7.64, 31.93], [3.52, 7.58, 30.52], [5.33, 2.1, 29.84]], "relaxed_positions_A": [[5.32, 3.38, 7.2], [3.54, 3.96, 7.36], [7.09, 3.96, 7.36], [1.77, 4.56, 7.28], [5.31, 0.16, 8.33], [0.33, 2.29, 8.63], [3.21, 2.29, 8.63], [5.32, 2.07, 8.63], [6.76, 5.46, 8.84], [3.87, 5.46, 8.84], [1.77, 5.65, 8.88], [1.77, 7.57, 9.03], [5.32, 6.41, 9.27], [1.77, 1.56, 9.37], [5.32, 2.2, 10.6], [1.77, 5.05, 10.76], [5.32, 6.8, 10.98], [1.77, 1.8, 11.11], [5.32, 2.43, 12.33], [1.77, 5.43, 12.47], [5.32, 4.16, 12.63], [5.32, 6.09, 12.8], [0.34, 6.39, 12.91], [3.21, 6.39, 12.91], [1.77, 1.99, 13.03], [6.75, 1.67, 13.07], [3.89, 1.67, 13.07], [1.77, 3.92, 13.38], [5.32, 7.02, 14.51], [3.55, 0.07, 14.56], [0.0, 0.07, 14.56], [1.77, 0.83, 14.6], [5.32, 3.94, 15.73], [0.34, 6.18, 16.04], [3.2, 6.18, 16.04], [5.32, 5.86, 16.08], [6.75, 1.47, 16.2], [3.89, 1.47, 16.2], [1.77, 1.77, 16.31], [1.77, 3.69, 16.49], [5.32, 2.43, 16.64], [1.77, 5.43, 16.78], [5.32, 6.0, 18.01], [1.77, 1.16, 18.17], [5.32, 2.8, 18.36], [1.77, 5.68, 18.52], [5.32, 6.25, 19.75], [1.77, 1.53, 19.89], [5.32, 0.27, 20.04], [5.32, 2.19, 20.22], [0.34, 2.49, 20.33], [3.21, 2.49, 20.33], [1.77, 5.82, 20.45], [6.75, 5.5, 20.49], [3.89, 5.5, 20.49], [1.77, 0.02, 20.8], [5.32, 3.13, 21.93], [3.55, 3.89, 21.97], [0.0, 3.89, 21.97], [1.77, 4.66, 22.02], [5.32, 0.04, 23.15], [0.33, 2.22, 23.35], [3.21, 2.22, 23.35], [5.32, 1.97, 23.51], [6.75, 5.28, 23.63], [3.89, 5.28, 23.63], [1.77, 5.53, 23.78], [1.77, 7.46, 23.89], [5.32, 6.25, 24.05], [1.77, 1.48, 24.08], [5.31, 2.19, 25.45], [1.77, 5.0, 25.67], [5.32, 6.62, 25.77], [1.78, 1.84, 25.79], [5.32, 2.19, 27.21], [1.77, 5.36, 27.39], [5.32, 3.9, 27.71], [5.32, 5.86, 27.56], [0.26, 6.22, 27.71], [3.29, 6.22, 27.71], [1.77, 1.85, 27.69], [6.83, 1.41, 27.74], [3.81, 1.41, 27.74], [1.77, 3.76, 28.22], [-0.0, 3.61, 46.53], [1.77, 5.99, 45.68], [-0.0, 5.86, 44.3], [1.77, 3.93, 44.41], [-0.0, 4.01, 43.05], [1.78, 5.64, 42.16], [0.01, 3.83, 40.26], [1.78, 5.77, 39.4], [0.0, 5.76, 38.04], [1.78, 3.83, 38.13], [0.0, 3.84, 36.78], [1.78, 5.75, 35.92], [0.04, 3.94, 34.01], [1.78, 5.64, 33.14], [7.07, 5.7, 31.79], [1.78, 3.78, 31.86], [7.07, 3.73, 30.55], [1.77, 5.92, 29.84], [3.54, 3.61, 46.53], [5.31, 5.99, 45.68], [3.54, 5.86, 44.3], [5.31, 3.93, 44.41], [3.54, 4.01, 43.05], [5.32, 5.64, 42.16], [3.55, 3.83, 40.26], [5.32, 5.77, 39.4], [3.55, 5.76, 38.04], [5.32, 3.83, 38.13], [3.55, 3.84, 36.78], [5.32, 5.75, 35.92], [3.52, 3.94, 34.01], [5.32, 5.68, 33.16], [3.57, 5.7, 31.79], [5.32, 3.8, 31.9], [3.57, 3.73, 30.55], [5.32, 5.95, 29.61], [-0.0, 7.47, 46.53], [1.77, 2.13, 45.68], [-0.0, 1.99, 44.3], [1.77, 0.07, 44.41], [-0.0, 0.15, 43.05], [1.78, 1.78, 42.16], [0.01, -0.03, 40.26], [1.78, 1.91, 39.4], [0.0, 1.9, 38.04], [1.78, -0.03, 38.13], [0.0, -0.02, 36.78], [1.78, 1.89, 35.92], [7.08, 0.09, 34.03], [1.77, 1.79, 33.16], [0.02, 1.87, 31.79], [1.78, 7.63, 31.91], [0.02, 7.59, 30.52], [1.77, 1.5, 29.67], [3.54, 7.47, 46.53], [5.31, 2.13, 45.68], [3.54, 1.99, 44.3], [5.31, 0.07, 44.41], [3.54, 0.15, 43.05], [5.32, 1.78, 42.16], [3.55, -0.03, 40.26], [5.32, 1.91, 39.4], [3.55, 1.9, 38.04], [5.32, -0.03, 38.13], [3.55, -0.02, 36.78], [5.32, 1.89, 35.92], [3.56, 0.09, 34.03], [5.32, 1.77, 33.14], [3.53, 1.87, 31.79], [5.32, 7.65, 31.91], [3.53, 7.59, 30.52], [5.32, 2.08, 29.83]], "largest_force_eV_per_A": 0.048}, "notes_on_the_results": {"warnings": ["The comparison with measurements had no search of the whole zone, and took every spin–orbit shift from r²SCAN, so it doesn't test how the edges of BiOF are found here."]}, "run_times": ["structure search with the learned potential PET-MAD and D3 (156 atoms): 386 s on 16 vCPUs (Intel Xeon).", "r²SCAN+rVV10 potentials and edges of a bulk crystal in our DFT code, 2 runs (6 to 28 atoms): 4 to 9 s each on 16 vCPUs (AMD EPYC).", "HSE06 band edges of a bulk crystal in our DFT code (28 atoms): 12 s on 60 vCPUs (AMD EPYC).", "HSE06 band edges of a bulk crystal in our DFT code (6 atoms): 6 s on 16 vCPUs (AMD EPYC).", "r²SCAN+rVV10 relaxation of a slab in our DFT code, 8 runs (72 to 156 atoms): 45 to 1,274 s each on 16 vCPUs (AMD EPYC, Intel Xeon).", "r²SCAN+rVV10 single point of a slab in our DFT code, 7 runs (72 to 156 atoms): 67 to 365 s each on 16 vCPUs (Intel Xeon).", "HSE06 band edges of Zn₃Mo₂O₉, at listed points and over the zone, in our DFT code (28 atoms): 29 s on 16 vCPUs (AMD EPYC).", "HSE06 band edges of BiOF, at listed points and over the zone, in our DFT code (6 atoms): 12 s on 16 vCPUs (AMD EPYC).", "HSE06 band edges of BiOF over the zone, without and with spin–orbit coupling, each started from r²SCAN, in our DFT code (6 atoms): 38 s on 16 vCPUs (Intel Xeon)."]}